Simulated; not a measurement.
{"formula": "Ce2EuSi2S8", "space_group": "Cc", "property": "Bader charges", "method": {"name": "r²SCAN, with Bader's analysis of the density", "program": "our DFT code", "known_error": "In our tests on over 100 crystals, our DFT code's and VASP's mean charges of an element differed by 0.01 e in the median, and by about 0.3 e at most, in perchlorates, where our DFT code's match a calculation with all the electrons."}, "notes": ["A Bader charge is not an oxidation state: in a salt it's usually smaller, and in an alloy it also counts how the atoms share the space.", "Our own script averages the atoms' charges, and gives any maximum of the density on a bond between two like atoms of a non-metal or metalloid to those atoms.", "The remaining notes are on the crystal's structure and ground state.", "r²SCAN leaves the 4f electron of trivalent Ce at the Fermi level, which can make an insulator a metal. A partly filled 4f shell has several states in r²SCAN, and a calculation can end in one that is up to 0.1 eV per atom above the lowest. r²SCAN can make the volume of a compound of divalent Eu 5% too small.", "r²SCAN puts europium's filled 4f states too high, so the real gap may be much wider than r²SCAN's.", "r²SCAN can choose the wrong magnetic order, or give one to a crystal that really has none."], "values": {"mean_charges_e": {"Ce": 1.95, "Eu": 1.59, "Si": 2.71, "S": -1.36}, "mean_basin_volumes_Å3": {"Ce": 20.9, "Eu": 21.1, "Si": 5.4, "S": 30.5}}, "structure": {"cell": {"a": 15.604, "b": 9.088, "c": 10.298, "beta": 119.71}, "sites": [["Ce", "4a", 0, 0.0628, 0], ["Ce", "4a", 0.1561, 0.4056, 0.5034], ["Eu", "4a", 0.3368, 0.0834, 0.0082], ["Si", "4a", 0.0897, 0.2556, 0.7754], ["Si", "4a", 0.4099, 0.2567, 0.7319], ["S", "4a", 0.0549, 0.1585, 0.3091], ["S", "4a", 0.0866, 0.4757, 0.7043], ["S", "4a", 0.1639, 0.1251, 0.6904], ["S", "4a", 0.1648, 0.2532, 0.014], ["S", "4a", 0.3312, 0.2581, 0.4933], ["S", "4a", 0.3324, 0.3955, 0.8039], ["S", "4a", 0.425, 0.0437, 0.8206], ["S", "4a", 0.4466, 0.331, 0.1941]], "relaxed_in": "r²SCAN", "starting_structure": "a guess, made by putting other elements into another crystal's structure, and relaxing or resizing it with learned potentials"}, "ground_state": {"method": "r²SCAN", "program": "our DFT code", "energy_above_hull_meV_per_atom": 0, "magnetic_order": "ferromagnetic"}, "run_times": {"this_property": ["Our DFT code, r²SCAN single point with Bader charges (26 atoms, 144 k-points, spin-polarised): 25 min on 32 vCPUs (Intel Xeon)."]}}